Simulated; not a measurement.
{"formula": "Pb4GdSb3O13", "space_group": "R3m", "property": "magnetic ground state among collinear orders", "method": {"name": "r²SCAN", "program": "dft", "known_error": "On compounds whose moments are Gd's in our tests, it told rightly whether a magnet has a net moment or is an antiferromagnet in 74 of 88, and gave a net moment to 14 of the 68 antiferromagnets. Its competing phases and elements may have used any of our builds. Put on one zero, their energies agreed within 0.13 meV per atom in nine of ten, but about one magnetic run in fifty ended in another state."}, "notes": ["The moments are spins alone, and a site's is that within a sphere whose radius is about 0.4 of its atom's shortest bond.", "The values with spin–orbit coupling rest on a further run, with no atom moved and the spins started along c. All the others leave it out.", "The gap in r²SCAN is typically 20 to 30% too narrow, by our tests.", "With spin–orbit coupling a gap in r²SCAN is usually too narrow, so it needn't be nearer the real one than the gap without."], "caution": "Some of these results are doubtful; see the notes after them.", "structure": {"cell": {"a": 7.573, "c": 18.729}, "sites": [["Pb", "3a", 0, 0, 0], ["Pb", "9b", 0.1648, 0.8352, 0.83], ["Gd", "3a", 0, 0, 0.4983], ["Sb", "9b", 0.1672, 0.8328, 0.3317], ["O", "3a", 0, 0, 0.8781], ["O", "9b", 0.1309, 0.8691, 0.6789], ["O", "9b", 0.1512, 0.8488, 0.436], ["O", "9b", 0.1869, 0.8131, 0.2289], ["O", "9b", 0.2023, 0.7977, 0.9856]], "relaxed_in": "r²SCAN", "starting_structure": "a guess, made by putting other elements into another crystal's structure, and relaxing or resizing it with learned potentials"}, "values": {"magnetic_order": "ferromagnetic", "kind_of_order_is_decided_in_this_method": false, "net_moment_μB_per_formula_unit": 7.0, "magnetisation_T": 0.26, "site_moments_μB": {"Gd": 6.84}, "with_spin_orbit": {"sizes_of_spin_moments_μB": {"Gd": 6.81}, "net_spin_moment_μB_per_formula_unit": 6.97}, "without_it_on_the_same_k_points": {"sizes_of_spin_moments_μB": {"Gd": 6.84}, "net_spin_moment_μB_per_formula_unit": 7.0}}, "ground_state": {"method": "r²SCAN", "program": "dft", "energy_above_hull_meV_per_atom": 0}, "notes_on_the_results": {"notes": ["The magnetic order is undecided, since the lowest states are too close to rank with confidence. One of them has opposed spins and no net moment, and the values are for another. The spins lie 7.6 Å or more apart and hardly couple, so they would be paramagnetic at all but the lowest temperatures.", "This is the lowest state found from four collinear starts. With the full k-points, and relaxed only where that promised a gain, the best other state, in which the share of Gd–Gd pairs that are opposed is 2/3 at 7.57 Å and 1/3 at 7.62 Å, lies within 0.1 meV per Gd of it."]}}